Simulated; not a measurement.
{"formula": "Ra2GeF8", "space_group": "C2/m", "property": "orbital make-up of the electronic states", "method": {"name": "r²SCAN, with Löwdin's projections of the states", "program": "our DFT code", "known_error": "In our tests on 61 crystals, our DFT code and VASP agreed within 0.05 eV on a centre and 1 point on a share nine times in ten, but another choice of orbitals often changes a share by 10 to 60% of itself, and typically moves a centre by 0.1 eV, or by 0.3 for an early metal's d and 0.7 for a metal's p."}, "notes": ["Our DFT code projects the states on free atoms' orbitals, made orthogonal by Löwdin's method, and our own script averages over energy, so counts and shares are approximate.", "A shell's centre is the mean energy of the middle 80% of its filled states, over all its element's atoms, and its marks are the means around their 10% and 90% points. Its count includes its share of the bonds, so a formally empty shell has one too.", "What a shell has below the lowest energy that is counted, as in the 2s bands of N, O and F, is left out, so its count can be short.", "Energies are from the valence-band top, and states are counted down to −12 eV, or −17 for Ge 4s. A shell may have gaps between its marks, so its centre is a mean and needn't be a level. Weight in a distant band can pull a mark far out, and the centre too.", "The shares of the highest filled and the lowest empty state are means over any states that are degenerate with them. Those within 0.3 eV can differ, since a flatter band nearby can outweigh that state.", "The empty d shell of Ra is projected on for the shares, and not for the counts.", "The d shell of Ra is wide enough to take in part of the neighbours' states, so its weight in the filled states can be too high.", "The values leave out spin–orbit coupling.", "The remaining notes are on the crystal's structure and ground state.", "Nearly all the compounds of Ra from which the hull is built are copies of like elements' compounds, so a missing competing phase is likelier than usual.", "The gap of a halide in r²SCAN is typically 25 to 35% too narrow, by our tests."], "caution": "Some of these results are doubtful; see the notes after them.", "values": {"filled_shells": {"Ge 4s": {"electrons_per_atom": 0.5, "centre_eV": -6.88, "lower_mark_eV": -7.7, "upper_mark_eV": -6.1}, "Ge 4p": {"electrons_per_atom": 0.7, "centre_eV": -4.08, "lower_mark_eV": -4.5, "upper_mark_eV": -3.4}, "F 2p": {"electrons_per_atom": 5.7, "centre_eV": -1.63, "lower_mark_eV": -4.4, "upper_mark_eV": -0.3}}, "shares_within_0.3_eV_of_the_valence_band_top_percent": {"F 2p": 94, "Ra 6d": 2, "the rest": 4}, "shares_within_0.3_eV_of_the_conduction_band_bottom_percent": {"Ge 4s": 20, "F 2p": 11, "Ra 6d": 1, "the rest": 67}, "shares_of_the_highest_filled_state_percent": {"F 2p": 97, "Ra 6d": 1, "the rest": 2}, "shares_of_the_lowest_empty_state_percent": {"Ge 4s": 18, "F 2p": 9, "Ra 6d": 1, "the rest": 72}}, "structure": {"cell": {"a": 6.335, "b": 15.464, "c": 4.743, "beta": 129.53}, "sites": [["Ra", "4g", 0, 0.3408, 0], ["Ge", "2a", 0, 0, 0], ["F", "4h", 0, 0.2428, 0.5], ["F", "4i", 0.2174, 0, 0.8768], ["F", "8j", 0.2114, 0.0844, 0.3225]], "relaxed_in": "r²SCAN", "starting_structure": "a guess, made by putting other elements into another crystal's structure, with its cell estimated from like compounds, by learned potentials and a fit to DFT's volumes"}, "ground_state": {"method": "r²SCAN", "program": "our DFT code", "energy_above_hull_meV_per_atom": 15, "magnetic_order": "none"}, "notes_on_the_results": {"notes": ["The rest of the states lies in shells that aren't named, such as most elements' outer s, or in no orbital, as between the atoms. At the conduction-band bottom it is so large that the named shells are a poor description. Most metals' empty p shells aren't projected on, so their neighbours' counts and shares take in part of that weight."]}, "run_times": {"this_property": ["Our DFT code, r²SCAN single point with density of states, 2 runs (11 atoms, 6×6×6 k-mesh, 13×13×13 k-mesh for the density of states): 49 to 96 s each on 16 vCPUs (Intel Xeon).", "Of these, the runs added for the analysis of the shells (methods run: r²SCAN) used 26 vCPU-minutes.", "Of these, the runs added for the analysis of the band edges (methods run: r²SCAN) used 13 vCPU-minutes.", "A calculation may also rest on runs that weren't added for it."]}}